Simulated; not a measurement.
{"series": "Reactions with H2O2 in the gas: protolysis, by its H–OOH, at a precursor's CH2CHCH2", "what_changes": "the precursor, which may be a fragment of one or the product of its earlier exchanges, and may never have been made", "about": "These values are gathered from the members' own records, and the series may have further members that aren't given here. A pair of members is compared in the methods that have both. The methods disagree on it if two put it in opposite orders, each by more than any stated margin, and it's otherwise too close to tell if one is within that margin. Signs are counted likewise. A percentage is null where the mean size is within the margin. Agreement between methods doesn't show that they're right.", "quantities": [{"quantity": "the reaction's enthalpy at 298 K, in kJ/mol", "methods_and_checks": ["Single points in def2-TZVPD in PySCF, on ωB97X-D3(BJ) structures (or in a few cases ωB97X-V's) that the learned potential OrbMol-v2 proposed, with harmonic thermal terms. Each is one reaction of free molecules in the gas, which was listed by rule, and the pair may react faster in another way. Against measurements on small molecules, ωB97M-V missed three of our five marks. Its reaction enthalpies are off by 7 kJ/mol on average (8%) in 27 cases with no transition metal, which passed, and by 20 (24%) in 14 with one, which missed. Its 16 rates of abstraction are off threefold on average, which passed. Its 12 other rates are off twentyfold, and their changes between like cases by 106%, which missed. The worst are its only two of transition metals: Ti(NMe2)4 with NH3 is ten million times too slow, for no known reason, and Fe(CO)4 with H2, which changes spin, 20,000 times too fast. Its 20 activation energies are off by 7 kJ/mol (42%), which missed. In that order CCSD(T), which lacks that Ti case, is off by 6%, 16%, elevenfold, eightfold and 21%. Four more cases have no calculated rate. Nearly all the rates are of silanes and germanes, and none is of Mo, W, Ru, Rh or Ir, nor of an exchange between centres, a silylation, an addition to an oxo or a transfer of O."], "members": [{"member": "Co(CH2CHCH2)(CO)3 + H2O2 → Co(OOH)(CO)3 + CH3CHCH2 (Co(OOH)(CO)3 as a triplet)", "note": "Its own record has doubts.", "ωB97M-V": 7.7, "PW6B95-D3(BJ)": 10.9, "PBE0-D3(BJ)": 27.5, "r²SCAN-D4": 59.9}, {"member": "Mo(CH2CHCH2)Cp(CO)2 + H2O2 → Mo(OOH)Cp(CO)2 + CH3CHCH2 (Cp is cyclopentadienyl, C5H5)", "note": "Its own record has doubts.", "ωB97M-V": 25.0, "PW6B95-D3(BJ)": 26.9, "PBE0-D3(BJ)": 39.5, "r²SCAN-D4": 15.0}, {"member": "Ni(CH2CHCH2)Cp + H2O2 → Ni(OOH)Cp + CH3CHCH2 (Cp is cyclopentadienyl, C5H5) (Ni(OOH)Cp as a triplet)", "note": "Its own record has doubts.", "ωB97M-V": 0.6, "PW6B95-D3(BJ)": -1.1, "PBE0-D3(BJ)": 6.0, "r²SCAN-D4": 31.4}, {"member": "Rh(CH2CHCH2)3 + H2O2 → Rh(CH2CHCH2)2(OOH) + CH3CHCH2", "ωB97M-V": 32.2, "PW6B95-D3(BJ)": 28.1, "PBE0-D3(BJ)": 37.7, "r²SCAN-D4": 16.1}], "agreement": {"margin": 4.0, "all methods": {"on_each_member's_sign": {"agree": 3, "disagree": 0, "too_close_to_tell": 1}, "on_each_pair's_order": {"agree": 1, "disagree": 4, "too_close_to_tell": 1}}, "PW6B95-D3(BJ) against ωB97M-V": {"on_each_member's_sign": {"agree": 3, "disagree": 0, "too_close_to_tell": 1}, "on_each_pair's_order": {"agree": 5, "disagree": 0, "too_close_to_tell": 1}, "mean_difference": -0.175, "mean_absolute_difference_as_percent_of_the_mean_size": 16.6, "mean_absolute_difference_in_changes_between_members_as_percent_of_their_mean_size": 22.7}, "PBE0-D3(BJ) against ωB97M-V": {"on_each_member's_sign": {"agree": 3, "disagree": 0, "too_close_to_tell": 1}, "on_each_pair's_order": {"agree": 5, "disagree": 0, "too_close_to_tell": 1}, "mean_difference": 11.3, "mean_absolute_difference_as_percent_of_the_mean_size": 69.0, "mean_absolute_difference_in_changes_between_members_as_percent_of_their_mean_size": 46.6}, "r²SCAN-D4 against ωB97M-V": {"on_each_member's_sign": {"agree": 3, "disagree": 0, "too_close_to_tell": 1}, "on_each_pair's_order": {"agree": 1, "disagree": 4, "too_close_to_tell": 1}, "mean_difference": 14.2, "mean_absolute_difference_as_percent_of_the_mean_size": 166.6, "mean_absolute_difference_in_changes_between_members_as_percent_of_their_mean_size": 219.2}}}, {"quantity": "the enthalpy of the fastest path's highest saddle over the free reactants at 298 K, in kJ/mol", "methods_and_checks": ["Single points in def2-TZVPD in PySCF, on ωB97X-D3(BJ) structures (or in a few cases ωB97X-V's) that the learned potential OrbMol-v2 proposed, with harmonic thermal terms. Each is one reaction of free molecules in the gas, which was listed by rule, and the pair may react faster in another way. Against measurements on small molecules, ωB97M-V missed three of our five marks. Its reaction enthalpies are off by 7 kJ/mol on average (8%) in 27 cases with no transition metal, which passed, and by 20 (24%) in 14 with one, which missed. Its 16 rates of abstraction are off threefold on average, which passed. Its 12 other rates are off twentyfold, and their changes between like cases by 106%, which missed. The worst are its only two of transition metals: Ti(NMe2)4 with NH3 is ten million times too slow, for no known reason, and Fe(CO)4 with H2, which changes spin, 20,000 times too fast. Its 20 activation energies are off by 7 kJ/mol (42%), which missed. In that order CCSD(T), which lacks that Ti case, is off by 6%, 16%, elevenfold, eightfold and 21%. Four more cases have no calculated rate. Nearly all the rates are of silanes and germanes, and none is of Mo, W, Ru, Rh or Ir, nor of an exchange between centres, a silylation, an addition to an oxo or a transfer of O."], "members": [{"member": "Co(CH2CHCH2)(CO)3 + H2O2 → Co(OOH)(CO)3 + CH3CHCH2 (Co(OOH)(CO)3 as a triplet)", "note": "Its own record has doubts.", "ωB97M-V": 86.6, "PW6B95-D3(BJ)": 91.6, "PBE0-D3(BJ)": 94.7, "r²SCAN-D4": 137.0}, {"member": "Mo(CH2CHCH2)Cp(CO)2 + H2O2 → Mo(OOH)Cp(CO)2 + CH3CHCH2 (Cp is cyclopentadienyl, C5H5)", "note": "Its own record has doubts.", "ωB97M-V": 89.9, "PW6B95-D3(BJ)": 91.6, "PBE0-D3(BJ)": 84.9, "r²SCAN-D4": 59.2}, {"member": "Ni(CH2CHCH2)Cp + H2O2 → Ni(OOH)Cp + CH3CHCH2 (Cp is cyclopentadienyl, C5H5) (Ni(OOH)Cp as a triplet)", "note": "Its own record has doubts.", "ωB97M-V": 59.1, "PW6B95-D3(BJ)": 62.6, "PBE0-D3(BJ)": 48.8, "r²SCAN-D4": 68.5}, {"member": "Rh(CH2CHCH2)3 + H2O2 → Rh(CH2CHCH2)2(OOH) + CH3CHCH2", "ωB97M-V": 41.1, "PW6B95-D3(BJ)": 41.5, "PBE0-D3(BJ)": 33.3, "r²SCAN-D4": 12.5}], "agreement": {"margin": 4.0, "all methods": {"on_each_member's_sign": {"agree": 4, "disagree": 0}, "on_each_pair's_order": {"agree": 4, "disagree": 1, "too_close_to_tell": 1}}, "PW6B95-D3(BJ) against ωB97M-V": {"on_each_member's_sign": {"agree": 4, "disagree": 0}, "on_each_pair's_order": {"agree": 5, "disagree": 0, "too_close_to_tell": 1}, "mean_difference": 2.65, "mean_absolute_difference_as_percent_of_the_mean_size": 3.8, "mean_absolute_difference_in_changes_between_members_as_percent_of_their_mean_size": 9.0}, "PBE0-D3(BJ) against ωB97M-V": {"on_each_member's_sign": {"agree": 4, "disagree": 0}, "on_each_pair's_order": {"agree": 5, "disagree": 0, "too_close_to_tell": 1}, "mean_difference": -3.75, "mean_absolute_difference_as_percent_of_the_mean_size": 11.3, "mean_absolute_difference_in_changes_between_members_as_percent_of_their_mean_size": 33.4}, "r²SCAN-D4 against ωB97M-V": {"on_each_member's_sign": {"agree": 4, "disagree": 0}, "on_each_pair's_order": {"agree": 4, "disagree": 1, "too_close_to_tell": 1}, "mean_difference": 0.125, "mean_absolute_difference_as_percent_of_the_mean_size": 43.0, "mean_absolute_difference_in_changes_between_members_as_percent_of_their_mean_size": 161.8}}}]}